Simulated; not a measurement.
{"material": "I4/mmm WSi₂(001) on Pm-3m PbTiO₃(100)", "family": "metals on semiconductors and insulators", "design": {"substrate": "PbTiO3 Pm-3m", "film": "WSi2", "fit": 1}, "method": "One abrupt interface between two stoichiometric slabs in vacuum, at 0 K, with the film strained to the substrate. Indices are on the axes of each space group's standard setting. Each crystal was relaxed beforehand in r²SCAN+rVV10 in VASP. The learned potential PET-MAD ranked its faces and endings, and with D3 chose the arrangement, and but for magnetic metals and some other magnets set the film's thinning and inner displacements and each slab's far face, which DFT holds as they are. r²SCAN+rVV10 in our DFT code (PAW, 480 eV, dipole correction) relaxed up to 6 Å on each side of the interface, and the same atoms of each slab alone, for up to three pairs of endings. The values are those of the pair with the highest work of separation less the cost of its two cuts, which is the potential's less what the bare slabs gain in DFT. Band edges are those of the unstrained bulk crystals in HSE06, plus any spin–orbit shift from r²SCAN in VASP, lined up by the atoms' potentials in each slab's middle, and followed to the interface along any field there.", "check_against_measurements": {"summary": "The barriers were compared with published measurements on 249 pairs, whatever face was measured and with a pair's two barriers related by its measured gap, and were 0.45 eV off for electrons and 0.53 for holes (root mean square), with the largest misses on wide gaps. Their differences between two substrates under one metal beat predicting none, though for electrons only narrowly without the gaps of over 5 eV, but those between two metals on one substrate didn't: they were 0.44 eV off against 0.38, though 70% of those measured at 0.2 eV or more had the right sign. The works were compared with those of 62 pairs, mostly from liquid drops on ceramics or glass and then raised by 28% (the median by which the solid metals' calculated surface energies exceed their liquids' measured surface tensions), and were 0.76 J/m² too high on average, most of all on nitrides, SiC and diamond, and their differences were worse than predicting none (1.04 against 0.54 J/m²). The dipole is unchecked. Where two metals' barriers were calculated to differ by 0.65 eV or more, the measured difference was typically a third of that, so a ranking of metals is the calculation's, and may not hold in real contacts. The 25 electron barriers that were calculated at 0.6 eV or less, with 1.5 eV or more for holes, were 0.5 eV too low on average. About a fifth of the library was added after this comparison: most of its magnets, ordered alloys and semimetals, every crystal of over 24 atoms, and those with Pr, Nd or a noble gas. Eleven electron barriers with those metals, seven of them Cr's, were then 0.77 eV off, or 0.43 without Cr on BN, which was 2.2 eV too low. Three more were stopped unfinished.", "properties": {"electron barrier": {"bar": "missed, with an error in a change of substrate of 0.63 eV, against a bar of 0.40 and 1.31 for predicting no change", "least_change_taken_as_resolved": "0.65 eV"}, "hole barrier": {"bar": "missed, with an error in a change of substrate of 0.80 eV, against a bar of 0.40 and 1.71 for predicting no change", "least_change_taken_as_resolved": "0.8 eV"}}, "failed": {"a barrier's change between two metals on one substrate": "an error of 0.44 eV, against a bar of 0.40 and 0.38 for predicting no change", "work of separation": "an error in a change of 1.04 J/m², against a bar of 0.45 and 0.54 for predicting no change"}}, "known_limit": "Against measurements of liquid metals on crystals with a gap, this method's works of separation did worse than predicting no change. They are those of ideal, clean faces, and can be many times the measured ones, above all on diamond, SiC and nitrides.", "warnings": ["Nothing tests how far the two crystals would react in time, or whether this interface could be grown. Other faces, endings or oxygen contents can give very different values."], "caution": "Some of these results are doubtful; see the notes after them.", "substrate": {"formula": "PbTiO3", "space_group": "Pm-3m", "lattice_lengths_A": [3.93, 3.93, 3.93], "face": "(100)", "cells_in_the_ending": 1, "outer_planes_before_relaxing": "TiO₂, PbO at 2.0 Å", "on_the_relaxed_bare_face": "each element's outermost atom lies at a depth of 0.0 Å for O, 0.2 Å for Ti and 1.8 Å for Pb", "hse06_gap_eV": 2.71, "r2scan_rvv10_gap_without_spin_orbit_coupling_eV": 1.91, "spin_orbit_coupling_included": true, "bare_ionisation_energy_eV": 6.4, "bare_electron_affinity_eV": 3.7}, "film": {"formula": "WSi2", "space_group": "I4/mmm", "lattice_lengths_A": [3.204, 3.204, 7.795], "face": "(001)", "cells_in_the_ending": 1, "outer_planes_before_relaxing": "Si, W at 1.3 Å, Si at 2.6 Å", "on_the_relaxed_bare_face": "each element's outermost atom lies at a depth of 0.0 Å for Si and 1.4 Å for W", "note": "The lattice lengths are the unstrained crystal's, and the bare levels the strained film's.", "bare_work_function_eV": 4.7}, "fit": "8 cells of WSi₂(001) on 5 of PbTiO₃(100), with [1-10] along [012], in 77.2 Å² and 197 atoms; the film is strained by −3.0% and −3.0% in the plane and +1.2% along its normal", "values": {"electron_barrier_eV": 0.14, "hole_barrier_eV": 2.57, "work_of_separation_J_per_m2": 1.92, "shortest_distance_across_A": 1.67, "interface_dipole_eV": 0.86}, "standard_errors": {"electron_barrier_eV": 0.2, "hole_barrier_eV": 0.2, "interface_dipole_eV": 0.2}, "definitions": {"electron_barrier_eV": "The substrate's conduction edge less the Fermi level.", "hole_barrier_eV": "The Fermi level less the substrate's valence edge.", "work_of_separation_J_per_m2": "The energy to part the interface into two relaxed slabs, with the film still strained.", "shortest_distance_across_A": "The shortest distance between an atom of the substrate and one of the film.", "interface_dipole_eV": "How far joining raises the film's levels against the substrate's, from where a common vacuum level puts them.", "standard_errors": "Rough allowances for tied endings, a field in a slab, charge in r²SCAN's bands or a semimetal's gap on the k-mesh. They aren't statistical, and leave out the method's own error."}, "search": ["the learned potential PET-MAD, with D3's dispersion, relaxed 32 placings of 2 pairs of endings, and has a work of separation of 1.75 J/m² for this one", "PbTiO₃ ends, before relaxing and in one cell of its face, in TiO₂, PbO at 2.0 Å", "WSi₂ ends, before relaxing and in one cell of its face, in Si, W at 1.3 Å, Si at 2.6 Å"], "other_endings": ["in the same DFT with PbTiO₃ ending in PbO, TiO₂ at 2.0 Å, which ranks 0.21 J/m² behind: electron barrier 0.48 eV, hole barrier 2.23 eV, dipole +1.70 eV and work of separation 1.71 J/m², with a bare ionisation energy of 5.22 eV for PbTiO₃ and Si–O nearest across (its joined cell's furthest atom, of O, moved 1.66 Å; less sure, for a rearranged joined cell and the start of a reaction or of mixing)"], "bonding": "shortest distance across 1.67 Å (Si–O, the film's atom first); contacts within 1.17 times their covalent radii and 0.7 Å of both atoms' shortest: Si–O 6.5 per nm² at 1.67–1.72 Å, Si–Ti 3.9 per nm² at 2.53–2.56 Å, W–Ti 1.3 per nm² at 3.46 Å", "structure": {"cell_A": [[3.93, 7.859, 0.0], [-7.859, 3.93, 0.0], [0.0, 0.0, 44.8]], "symbols": "Pb O Ti O O Pb O Ti O O Pb O Ti O O Pb O Ti O O Pb O Ti O O Pb O Ti O O Pb O Ti O O Pb O Ti O O Pb O Ti O O Pb O Ti O O Pb O Ti O O Pb O Ti O O Pb O Ti O O Pb O Ti O O Pb O Ti O O Pb O Ti O O Pb O Ti O O Pb O Ti O O Pb O Ti O O Pb O Ti O O Pb O Ti O O Pb O Ti O O Pb O Ti O O Pb O Ti O O Pb O Ti O O Si W Si Si W Si Si W Si Si W Si Si W Si Si W Si Si W Si Si W Si Si W Si Si W Si Si W Si Si W Si Si W Si Si W Si Si W Si Si W Si Si W Si Si W Si Si W Si Si W Si Si W Si Si W Si Si W Si Si W Si", "substrate_atoms": 125, "positions_from_the_learned_potential_A": [[-3.49, 3.98, 7.15], [-2.1, 5.89, 7.14], [-1.84, 5.92, 9.01], [-3.97, 5.86, 9.06], [-2.09, 3.92, 9.02], [-3.72, 3.96, 11.07], [-2.05, 5.88, 11.04], [-1.96, 5.89, 13.0], [-3.93, 5.89, 13.0], [-1.96, 3.93, 13.0], [-3.93, 3.93, 14.96], [-1.96, 5.89, 14.96], [-1.96, 5.89, 16.93], [-3.93, 5.89, 16.93], [-1.96, 3.93, 16.93], [-3.93, 3.93, 18.89], [-1.96, 5.89, 18.89], [-1.97, 5.8, 20.84], [-3.94, 5.95, 20.9], [-1.97, 3.92, 20.9], [-4.02, 3.85, 22.72], [-1.98, 5.92, 22.8], [-1.86, 5.73, 24.88], [-3.94, 5.66, 25.45], [-2.07, 3.88, 24.58], [-3.49, 7.91, 7.15], [-2.1, 9.82, 7.14], [-1.84, 9.85, 9.01], [-3.97, 9.79, 9.06], [-2.09, 7.85, 9.02], [-3.72, 7.89, 11.07], [-2.05, 9.81, 11.04], [-1.96, 9.82, 13.0], [-3.93, 9.82, 13.0], [-1.96, 7.86, 13.0], [-3.93, 7.86, 14.96], [-1.96, 9.82, 14.96], [-1.96, 9.82, 16.93], [-3.93, 9.82, 16.93], [-1.96, 7.86, 16.93], [-3.93, 7.86, 18.89], [-1.96, 9.82, 18.89], [-1.96, 9.82, 20.82], [-3.92, 9.88, 20.87], [-1.96, 7.9, 20.92], [-3.92, 7.69, 22.6], [-1.96, 10.07, 22.77], [-2.16, 9.49, 24.62], [-3.89, 10.06, 24.6], [-2.16, 7.73, 24.59], [-7.42, 3.98, 7.15], [-6.03, 5.89, 7.14], [-5.77, 5.92, 9.01], [-0.04, 1.93, 9.06], [-6.02, 3.92, 9.02], [-7.65, 3.96, 11.07], [-5.98, 5.88, 11.04], [-5.89, 5.89, 13.0], [0.0, 1.96, 13.0], [-5.89, 3.93, 13.0], [0.0, 0.0, 14.96], [-5.89, 5.89, 14.96], [-5.89, 5.89, 16.93], [0.0, 1.96, 16.93], [-5.89, 3.93, 16.93], [0.0, 0.0, 18.89], [-5.89, 5.89, 18.89], [-5.95, 5.9, 20.74], [0.03, 2.0, 20.85], [-5.86, 4.0, 20.87], [-3.87, 11.67, 22.79], [-5.84, 6.04, 23.19], [-5.87, 6.17, 25.02], [0.25, 2.98, 25.44], [-6.51, 4.46, 25.47], [0.44, 3.98, 7.15], [1.83, 5.89, 7.14], [2.09, 5.92, 9.01], [-0.04, 5.86, 9.06], [1.84, 3.92, 9.02], [0.21, 3.96, 11.07], [1.88, 5.88, 11.04], [1.96, 5.89, 13.0], [-0.0, 5.89, 13.0], [1.96, 3.93, 13.0], [0.0, 3.93, 14.96], [1.96, 5.89, 14.96], [1.96, 5.89, 16.93], [-0.0, 5.89, 16.93], [1.96, 3.93, 16.93], [0.0, 3.93, 18.89], [1.96, 5.89, 18.89], [1.96, 5.87, 20.8], [0.01, 5.93, 20.87], [-5.86, 7.88, 20.88], [-0.21, 3.82, 22.92], [2.01, 6.02, 22.86], [1.99, 5.92, 24.7], [0.08, 5.77, 24.63], [-5.27, 8.12, 25.43], [0.44, 7.91, 7.15], [-2.1, 1.96, 7.14], [-1.84, 1.99, 9.01], [-0.04, 9.79, 9.06], [1.84, 7.85, 9.02], [0.21, 7.89, 11.07], [-2.05, 1.95, 11.04], [-1.96, 1.96, 13.0], [-0.0, 9.82, 13.0], [1.96, 7.86, 13.0], [0.0, 7.86, 14.96], [-1.96, 1.96, 14.96], [-1.96, 1.96, 16.93], [-0.0, 9.82, 16.93], [1.96, 7.86, 16.93], [0.0, 7.86, 18.89], [-1.96, 1.96, 18.89], [-1.97, 1.88, 20.86], [-3.9, 2.02, 20.92], [1.97, 7.86, 20.82], [-0.14, 7.61, 22.72], [-1.78, 1.86, 22.88], [-2.34, 1.96, 24.78], [-0.14, 9.77, 24.56], [1.94, 7.8, 25.37], [-4.86, 8.43, 37.66], [1.03, 5.48, 36.3], [-4.86, 8.43, 35.05], [1.03, 5.48, 33.72], [-4.86, 8.43, 32.41], [1.03, 5.48, 31.08], [-4.88, 8.43, 29.76], [1.02, 5.49, 28.44], [-4.91, 8.33, 27.11], [-6.82, 4.5, 37.66], [-0.93, 1.55, 36.3], [-6.83, 4.5, 35.05], [-0.93, 1.55, 33.72], [-6.83, 4.5, 32.41], [-0.93, 1.55, 31.09], [-6.83, 4.48, 29.78], [-0.93, 1.55, 28.51], [-6.78, 4.41, 27.13], [-3.88, 5.48, 37.66], [-5.84, 6.47, 36.3], [-3.88, 5.48, 35.05], [-5.85, 6.47, 33.72], [-3.88, 5.49, 32.41], [-5.85, 6.46, 31.09], [-3.86, 5.49, 29.78], [-5.85, 6.43, 28.51], [-3.89, 5.5, 27.14], [-0.93, 6.47, 37.66], [-2.9, 7.45, 36.3], [-0.93, 6.47, 35.05], [-2.9, 7.45, 33.72], [-0.93, 6.47, 32.41], [-2.9, 7.45, 31.09], [-0.93, 6.47, 29.76], [-2.91, 7.47, 28.52], [-0.96, 6.55, 27.12], [-1.91, 9.41, 37.66], [-3.88, 10.4, 36.3], [-1.91, 9.41, 35.05], [-3.88, 10.4, 33.72], [-1.92, 9.42, 32.41], [-3.88, 10.39, 31.09], [-1.93, 9.42, 29.77], [-3.9, 10.38, 28.47], [-1.85, 9.47, 27.14], [-2.89, 2.54, 37.66], [-4.86, 3.52, 36.3], [-2.9, 2.54, 35.05], [-4.86, 3.52, 33.72], [-2.9, 2.54, 32.41], [-4.86, 3.52, 31.1], [-2.88, 2.55, 29.78], [-4.84, 3.52, 28.55], [-2.92, 2.57, 27.16], [0.05, 3.52, 37.66], [-1.92, 4.5, 36.3], [0.05, 3.52, 35.05], [-1.92, 4.5, 33.72], [0.05, 3.52, 32.41], [-1.91, 4.5, 31.09], [0.06, 3.53, 29.76], [-1.9, 4.52, 28.45], [0.08, 3.42, 27.07], [2.02, 7.45, 37.66], [0.05, 8.43, 36.3], [2.01, 7.45, 35.05], [0.05, 8.43, 33.72], [2.01, 7.45, 32.41], [0.05, 8.43, 31.1], [2.01, 7.43, 29.76], [0.04, 8.44, 28.53], [1.98, 7.56, 27.1]], "relaxed_positions_A": [[-3.49, 3.98, 7.15], [-2.1, 5.89, 7.14], [-1.84, 5.92, 9.01], [-3.97, 5.86, 9.06], [-2.09, 3.92, 9.02], [-3.72, 3.96, 11.07], [-2.05, 5.88, 11.04], [-1.96, 5.89, 13.0], [-3.93, 5.89, 13.0], [-1.96, 3.93, 13.0], [-3.93, 3.93, 14.96], [-1.96, 5.89, 14.96], [-1.96, 5.89, 16.93], [-3.93, 5.89, 16.93], [-1.96, 3.93, 16.93], [-3.93, 3.93, 18.89], [-1.96, 5.89, 18.89], [-1.98, 5.82, 20.85], [-3.95, 5.96, 20.89], [-1.98, 3.92, 20.96], [-4.05, 3.91, 22.74], [-2.05, 5.96, 22.81], [-1.82, 5.78, 24.83], [-3.9, 5.67, 25.5], [-2.08, 3.88, 24.5], [-3.49, 7.91, 7.15], [-2.1, 9.82, 7.14], [-1.84, 9.85, 9.01], [-3.97, 9.79, 9.06], [-2.09, 7.85, 9.02], [-3.72, 7.89, 11.07], [-2.05, 9.81, 11.04], [-1.96, 9.82, 13.0], [-3.93, 9.82, 13.0], [-1.96, 7.86, 13.0], [-3.93, 7.86, 14.96], [-1.96, 9.82, 14.96], [-1.96, 9.82, 16.93], [-3.93, 9.82, 16.93], [-1.96, 7.86, 16.93], [-3.93, 7.86, 18.89], [-1.96, 9.82, 18.89], [-1.98, 9.81, 20.84], [-3.93, 9.89, 20.85], [-1.97, 7.9, 20.91], [-3.9, 7.71, 22.66], [-2.01, 10.03, 22.77], [-2.16, 9.52, 24.67], [-3.92, 10.08, 24.68], [-2.14, 7.76, 24.62], [-7.42, 3.98, 7.15], [-6.03, 5.89, 7.14], [-5.77, 5.92, 9.01], [-0.04, 1.93, 9.06], [-6.02, 3.92, 9.02], [-7.65, 3.96, 11.07], [-5.98, 5.88, 11.04], [-5.89, 5.89, 13.0], [0.0, 1.96, 13.0], [-5.89, 3.93, 13.0], [0.0, 0.0, 14.96], [-5.89, 5.89, 14.96], [-5.89, 5.89, 16.93], [0.0, 1.96, 16.93], [-5.89, 3.93, 16.93], [0.0, 0.0, 18.89], [-5.89, 5.89, 18.89], [-5.94, 5.9, 20.75], [0.03, 2.01, 20.85], [-5.86, 4.01, 20.86], [-3.92, 11.67, 22.81], [-5.81, 6.05, 23.25], [-5.86, 6.14, 25.09], [0.23, 2.92, 25.48], [-6.45, 4.42, 25.53], [0.44, 3.98, 7.15], [1.83, 5.89, 7.14], [2.09, 5.92, 9.01], [-0.04, 5.86, 9.06], [1.84, 3.92, 9.02], [0.21, 3.96, 11.07], [1.88, 5.88, 11.04], [1.96, 5.89, 13.0], [0.0, 5.89, 13.0], [1.96, 3.93, 13.0], [0.0, 3.93, 14.96], [1.96, 5.89, 14.96], [1.96, 5.89, 16.93], [0.0, 5.89, 16.93], [1.96, 3.93, 16.93], [0.0, 3.93, 18.89], [1.96, 5.89, 18.89], [1.97, 5.87, 20.82], [-0.01, 5.92, 20.92], [-5.87, 7.88, 20.91], [-0.17, 3.82, 22.88], [2.02, 6.07, 22.89], [2.01, 5.93, 24.76], [0.06, 5.72, 24.6], [-5.26, 8.09, 25.43], [0.44, 7.91, 7.15], [-2.1, 1.96, 7.14], [-1.84, 1.99, 9.01], [-0.04, 9.79, 9.06], [1.84, 7.85, 9.02], [0.21, 7.89, 11.07], [-2.05, 1.95, 11.04], [-1.96, 1.96, 13.0], [0.0, 9.82, 13.0], [1.96, 7.86, 13.0], [0.0, 7.86, 14.96], [-1.96, 1.96, 14.96], [-1.96, 1.96, 16.93], [0.0, 9.82, 16.93], [1.96, 7.86, 16.93], [0.0, 7.86, 18.89], [-1.96, 1.96, 18.89], [-1.98, 1.88, 20.88], [-3.91, 2.02, 20.94], [1.94, 7.86, 20.81], [-0.1, 7.67, 22.72], [-1.77, 1.76, 22.88], [-2.36, 2.07, 24.75], [-0.17, 9.87, 24.54], [1.91, 7.82, 25.4], [-4.82, 8.39, 37.76], [1.07, 5.45, 36.39], [-4.82, 8.39, 35.14], [1.07, 5.45, 33.82], [-4.82, 8.4, 32.5], [1.06, 5.45, 31.16], [-4.88, 8.38, 29.85], [1.09, 5.48, 28.42], [-4.93, 8.23, 27.11], [-6.78, 4.47, 37.76], [-0.89, 1.52, 36.39], [-6.79, 4.46, 35.14], [-0.89, 1.52, 33.82], [-6.79, 4.47, 32.5], [-0.89, 1.52, 31.16], [-6.77, 4.43, 29.87], [-0.85, 1.47, 28.59], [-6.67, 4.34, 27.18], [-3.84, 5.45, 37.76], [-5.8, 6.43, 36.39], [-3.84, 5.45, 35.14], [-5.8, 6.43, 33.82], [-3.84, 5.45, 32.5], [-5.81, 6.42, 31.17], [-3.83, 5.47, 29.87], [-5.81, 6.39, 28.54], [-3.79, 5.5, 27.17], [-0.89, 6.43, 37.76], [-2.86, 7.41, 36.39], [-0.89, 6.43, 35.14], [-2.86, 7.41, 33.82], [-0.89, 6.43, 32.5], [-2.86, 7.42, 31.16], [-0.91, 6.43, 29.82], [-2.9, 7.48, 28.6], [-0.99, 6.52, 27.14], [-1.87, 9.38, 37.76], [-3.84, 10.36, 36.39], [-1.87, 9.38, 35.14], [-3.84, 10.36, 33.82], [-1.88, 9.38, 32.5], [-3.85, 10.35, 31.16], [-1.89, 9.43, 29.86], [-3.89, 10.33, 28.53], [-1.73, 9.49, 27.16], [-2.85, 2.5, 37.76], [-4.82, 3.48, 36.39], [-2.86, 2.5, 35.14], [-4.82, 3.48, 33.82], [-2.86, 2.5, 32.5], [-4.8, 3.49, 31.17], [-2.82, 2.5, 29.85], [-4.78, 3.5, 28.61], [-2.85, 2.47, 27.2], [0.09, 3.48, 37.76], [-1.88, 4.47, 36.39], [0.09, 3.48, 35.14], [-1.88, 4.46, 33.82], [0.09, 3.48, 32.5], [-1.87, 4.46, 31.15], [0.11, 3.49, 29.83], [-1.85, 4.48, 28.54], [0.07, 3.4, 27.1], [2.06, 7.41, 37.76], [0.09, 8.39, 36.39], [2.06, 7.41, 35.14], [0.09, 8.39, 33.82], [2.05, 7.41, 32.5], [0.08, 8.4, 31.17], [2.04, 7.4, 29.85], [0.06, 8.39, 28.62], [1.87, 7.6, 27.1]], "largest_force_eV_per_A": 0.051}, "notes_on_the_results": {"warnings": ["The Fermi level has reached r²SCAN's own conduction band, whose carriers hold it back, so the barriers are less sure. The edges are read just behind the relaxed atoms.", "The joined cell has rearranged, moving an atom of O in PbTiO₃ by 1.2 Å, and another search could end elsewhere.", "The crystals have begun to react or mix, and the values include that. These atoms have lost at least half of their shortest bonds to their own crystal, and are bonded to the other: 2 O of PbTiO₃ (from Ti to Si)."]}, "run_times": ["structure search with the learned potential PET-MAD and D3 (197 atoms): 973 s on 16 vCPUs (AMD EPYC).", "r²SCAN+rVV10 potentials and edges of a bulk crystal in our DFT code (5 atoms): 7 s on 16 vCPUs (AMD EPYC).", "HSE06 band edges of a bulk crystal in our DFT code (5 atoms): 5 s on 16 vCPUs (AMD EPYC).", "r²SCAN+rVV10 relaxation of a slab in our DFT code, 5 runs (72 to 197 atoms): 61 to 1,338 s each on 16 vCPUs (Intel Xeon).", "r²SCAN+rVV10 single point of a slab in our DFT code, 2 runs (197 atoms): 224 to 285 s each on 60 vCPUs (AMD EPYC).", "r²SCAN+rVV10 single point of a slab in our DFT code, 3 runs (72 to 125 atoms): 69 to 166 s each on 16 vCPUs (Intel Xeon)."]}